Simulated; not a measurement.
{"material": "amorphous Si₇₀N₁₈H₇O₅ at 1.536 g/cm³", "nominal_atomic_percent": {"H": 7.0, "N": 18.0, "O": 5.0, "Si": 70.0}, "how_its_cells_were_made": "Learned potentials, and not DFT, cooled six melts of 100 to 160 atoms. What became of them is those potentials' outcome in so small a cell, and needn't hold for a real film.", "remarks": ["Some of these results are doubtful; see the notes after them."], "no_result": "Its thermal conductivity was to be calculated by the theory of Allen and Feldman, in r²SCAN+rVV10 by the DFT code. Our mean needs 3 amorphous cells with a value, and it had 0.", "notes_on_the_results": {"remarks": ["At this density 6 of the 6 melts ended with a large hole, or with no network that runs through the cell in all three directions, and are left out."]}}